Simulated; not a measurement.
{"material": "P6₃/mmc MoSe₂(0001) on P6₃/mmc WS₂(0001)", "family": "junctions of semiconductors and insulators", "design": {"substrate": "WS2", "film": "MoSe2", "fit": 1}, "method": "One abrupt interface between two stoichiometric slabs in vacuum, at 0 K, with the film strained to the substrate. Each crystal was relaxed beforehand in r²SCAN+rVV10 in VASP. The learned potential PET-MAD ranked its faces and endings, and with D3 chose the arrangement, and but for a ferromagnet set the film's thinning and inner displacements and each slab's far face, which DFT holds as they are. r²SCAN+rVV10 in our DFT code (PAW, 480 eV, dipole correction) relaxed up to 6 Å on each side of the interface, and the same atoms of each slab alone, for up to three pairs of endings. The values are those of the pair with the highest work of separation less what its two cuts cost in the potential. Band edges are those of the unstrained bulk crystals in HSE06, plus any spin–orbit shift from r²SCAN in VASP, lined up by the atoms' potentials in each slab's middle, and followed to the interface along any field there.", "check_against_measurements": {"summary": "The valence offsets were compared with published measurements on 103 pairs, whatever face was measured, and the conduction offsets on 40, many of them derived from measured gaps. They were 0.91 and 0.93 eV off (root mean square). Half of the valence offsets were within 0.38 eV, but 19 missed by over 1 eV, and the worst by 3.9 eV. Sorted afterwards, those with a face that is said to be made neutral by a partly filled plane, or with a warning of a field, did no better than predicting no change, and those with a gap of over 6 eV were about 1.2 eV off. The work and the dipole are unchecked. About a fifth of the library was added after this comparison: most of its magnets, ordered alloys and semimetals, every crystal of over 24 atoms, and those with Pr, Nd or a noble gas.", "properties": {"valence offset": {"bar": "missed, with a mean error in a change of 0.92 eV, against a bar of 0.35 and 1.76 for predicting no change", "least_change_taken_as_resolved": "0.95 eV"}, "conduction offset": {"bar": "missed, with a mean error in a change of 0.70 eV, against a bar of 0.35 and 1.42 for predicting no change", "least_change_taken_as_resolved": "0.95 eV"}}}, "warnings": ["Nothing tests whether the two crystals would react, or whether this interface could be grown. Other faces, endings or oxygen contents can give very different values."], "caution": "Some of these results are doubtful; see the notes after them.", "substrate": {"formula": "WS2", "space_group": "P6_3/mmc", "lattice_lengths_A": [3.167, 3.167, 12.419], "face": "(0001)", "cells_in_the_ending": 1, "outer_planes_before_relaxing": "S, W at 1.6 Å", "hse06_gap_eV": 1.5, "spin_orbit_coupling_included": true, "bare_ionisation_energy_eV": 5.45, "bare_electron_affinity_eV": 3.95}, "film": {"formula": "MoSe2", "space_group": "P6_3/mmc", "lattice_lengths_A": [3.31, 3.31, 13.126], "face": "(0001)", "cells_in_the_ending": 1, "outer_planes_before_relaxing": "Se, Mo at 1.7 Å", "hse06_gap_eV": 1.4, "spin_orbit_coupling_included": true, "bare_ionisation_energy_eV": 5.2, "bare_electron_affinity_eV": 3.79}, "fit": "1 cell of MoSe₂(0001) on 1 of WS₂(0001), with [2-1-10] along [11-20], in 8.7 Å² and 24 atoms; the film is strained by −4.3% and −4.3% in the plane and +2.7% along its normal", "values": {"valence_offset_eV": 0.26, "conduction_offset_eV": 0.16, "work_of_separation_J_per_m2": 0.39, "shortest_distance_across_A": 3.61, "interface_dipole_eV": 0.0, "alignment": "staggered (type II), with the lower conduction edge in WS₂ and the higher valence edge in MoSe₂"}, "standard_errors": {}, "definitions": {"valence_offset_eV": "The film's valence edge less the substrate's.", "conduction_offset_eV": "The film's conduction edge less the substrate's.", "work_of_separation_J_per_m2": "The energy to part the interface into two relaxed slabs, with the film still strained.", "shortest_distance_across_A": "The shortest distance between an atom of the substrate and one of the film.", "interface_dipole_eV": "How far joining raises the film's levels against the substrate's, from where a common vacuum level puts them."}, "search": ["the learned potential PET-MAD, with D3's dispersion, relaxed 32 placings, and has a work of separation of 0.51 J/m² for this one", "WS₂ ends, before relaxing and in one cell of its face, in S, W at 1.6 Å", "MoSe₂ ends, before relaxing and in one cell of its face, in Se, Mo at 1.7 Å"], "other_endings": [], "bonding": "shortest distance across 3.61 Å (Se–S, the film's atom first); contacts within 1.17 times their covalent radii and 0.7 Å of both atoms' shortest: none", "structure": {"cell_A": [[3.167, 0.0, 0.0], [-1.584, 2.743, 0.0], [0.0, 0.0, 61.44]], "symbols": "S W S S W S S W S S W S Se Mo Se Se Mo Se Se Mo Se Se Mo Se", "substrate_atoms": 12, "positions_from_the_learned_potential_A": [[1.58, 0.91, 6.56], [-0.0, 1.83, 8.12], [1.58, 0.91, 9.68], [-0.0, 1.83, 12.73], [1.58, 0.91, 14.3], [-0.0, 1.83, 15.86], [1.58, 0.91, 18.94], [-0.0, 1.83, 20.51], [1.58, 0.91, 22.07], [-1.57, 2.74, 25.06], [0.01, 1.83, 26.62], [0.01, 0.0, 28.18], [1.6, 0.9, 54.88], [0.01, 1.82, 53.17], [1.59, 0.9, 51.48], [0.01, 1.82, 48.16], [1.59, 0.9, 46.45], [0.01, 1.82, 44.74], [1.59, 0.91, 41.43], [0.01, 1.82, 39.72], [1.59, 0.91, 38.01], [0.02, 1.82, 34.69], [1.6, 0.9, 32.99], [0.02, 1.82, 31.29]], "relaxed_positions_A": [[1.58, 0.91, 6.56], [-0.0, 1.83, 8.12], [1.58, 0.91, 9.68], [0.0, 1.83, 12.73], [1.58, 0.91, 14.3], [0.0, 1.83, 15.86], [1.58, 0.91, 18.94], [0.0, 1.83, 20.51], [1.58, 0.91, 22.07], [-1.57, 2.74, 25.09], [0.01, 1.83, 26.65], [0.01, -0.0, 28.21], [1.59, 0.9, 54.9], [0.01, 1.82, 53.19], [1.59, 0.9, 51.49], [0.01, 1.82, 48.17], [1.59, 0.9, 46.46], [0.01, 1.82, 44.76], [1.59, 0.91, 41.44], [0.0, 1.82, 39.73], [1.59, 0.91, 38.02], [0.02, 1.82, 34.75], [1.6, 0.9, 33.04], [0.02, 1.82, 31.34]], "largest_force_eV_per_A": 0.018}, "notes_on_the_results": {"warnings": ["In the slab of MoSe₂, the elements' potentials have shifted from the bulk's by amounts that differ by 0.27 eV, and their mean places its edges.", "The interface has rearranged, moving an atom of S in WS₂ by 1.8 Å. The work includes that, and another search could end elsewhere."]}, "run_times": ["structure search with the learned potential PET-MAD and D3 (24 atoms): 66 s on 16 vCPUs (Intel Xeon).", "r²SCAN+rVV10 potentials and edges of a bulk crystal in our DFT code, 2 runs (6 atoms): 5 to 7 s each on 16 vCPUs (AMD EPYC).", "HSE06 band edges of a bulk crystal in our DFT code, 2 runs (6 atoms): 9 to 10 s each on 16 vCPUs (AMD EPYC).", "r²SCAN+rVV10 relaxation of a slab in our DFT code, 3 runs (12 to 24 atoms): 12 to 40 s each on 16 vCPUs (AMD EPYC, Intel Xeon).", "r²SCAN+rVV10 single point of a slab in our DFT code, 3 runs (12 to 24 atoms): 10 to 19 s each on 16 vCPUs (AMD EPYC, Intel Xeon)."]}